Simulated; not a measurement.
{"formula": "Ba3Nb2S9", "space_group": "P2_1/c", "property": "Bader charges", "method": {"name": "r²SCAN+rVV10, with Bader's analysis of the density", "program": "our DFT code", "known_error": "In our tests on over 100 crystals, our DFT code's and VASP's mean charges of an element differed by 0.01 e in the median, and by about 0.3 e at most, in perchlorates, where our DFT code's match a calculation with all the electrons."}, "notes": ["Sites are numbered by element in the order of the structure's list, and are given only where an element's atoms differ by 0.05 e or more.", "A Bader charge is not an oxidation state: in a salt it's usually smaller, and in an alloy it also counts how the atoms share the space.", "Our own script averages the atoms' charges, and gives any maximum of the density on a bond between two like atoms of a non-metal or metalloid to those atoms.", "The remaining notes are on the crystal's structure and ground state.", "The gap in r²SCAN+rVV10 is typically 20 to 30% too narrow, by our tests."], "structure": {"cell": {"a": 7.088, "b": 11.865, "c": 16.986, "beta": 97.5}, "sites": [["Ba", "4e", 0.2399, 0.0638, 0.4186], ["Ba", "4e", 0.2371, 0.7466, 0.7454], ["Ba", "4e", 0.2391, 0.0903, 0.0878], ["Nb", "4e", 0.2159, 0.0575, 0.8537], ["Nb", "4e", 0.2734, 0.0744, 0.654], ["S", "4e", 0.0073, 0.021, 0.2447], ["S", "4e", -0.0064, 0.6569, 0.5795], ["S", "4e", 0.0079, 0.1886, 0.6172], ["S", "4e", 0.204, 0.5807, 0.0761], ["S", "4e", 0.2744, 0.2347, 0.7695], ["S", "4e", 0.3152, 0.5788, 0.4419], ["S", "4e", 0.461, 0.2105, 0.8761], ["S", "4e", 0.4791, 0.5126, 0.2608], ["S", "4e", 0.4902, 0.1625, 0.586]], "relaxed_in": "r²SCAN+rVV10", "starting_structure": "a guess, made by putting other elements into another crystal's structure, and relaxing or resizing it with learned potentials"}, "values": {"mean_charges_e": {"Ba": 1.53, "Nb": 1.97, "S": -0.95}, "charges_of_unlike_sites_e": {"S1": -1.12, "S2": -1.05, "S3": -1.01, "S4": -1.01, "S5": -0.62, "S6": -0.95, "S7": -0.59, "S8": -1.14, "S9": -1.05}, "mean_basin_volumes_Å3": {"Ba": 26.4, "Nb": 12.2, "S": 27.8}}, "ground_state": {"method": "r²SCAN+rVV10", "program": "our DFT code", "energy_above_hull_meV_per_atom": 0, "magnetic_order": "none"}, "run_times": {"this_property": ["Our DFT code, r²SCAN+rVV10 single point with Bader charges (56 atoms, 36 k-points): 77 s on 16 vCPUs (AMD EPYC)."]}}